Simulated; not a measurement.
{"series": "Core-level shifts of Ca in α-Al₂O₃", "what_changes": "its site, its partner and the charge", "about": "These values are gathered from the members' own records, and the series may have further members that aren't given here. A pair of members is compared in the methods that have both. The methods disagree on it if two put it in opposite orders, each by more than any stated margin, and it's otherwise too close to tell if one is within that margin. Signs are counted likewise. A percentage is null where the mean size is within the margin. Agreement between methods doesn't show that they're right.", "quantities": [{"quantity": "its Ca 2p shift, against the line of Ca_Al(-1) in the same crystal, in eV", "methods_and_checks": ["Each is a ΔSCF shift in VASP, with a whole core hole, on r²SCAN's structure in a cell of 190 sites, and is positive for a higher binding energy. A small v is a vacancy. This method missed its lab check: r²SCAN's shifts of hosts' atoms were a mean 56% off those measured for the same bonds at surfaces, at interfaces and in films, mostly too large at charged defects and too small at neutral ones, and its shifts of guests were 89% off. That of Si–H in silicon had the wrong sign, and no metal's line was checked."], "members": [{"member": "C_Al–Ca_Al(-2)", "note": "The Ca has 6 O at 2.07 to 2.36 Å and 1 C at 2.79 Å.", "r²SCAN": 0.23, "HSE06": 0.24, "PBEsol": 0.18}, {"member": "C_Al–Ca_Al(0)", "note": "The Ca has 6 O at 2.06 to 2.32 Å and 1 C at 2.99 Å.", "r²SCAN": 0.93, "HSE06": 0.93, "PBEsol": 0.88}, {"member": "C_O–Ca_Al(+1)", "note": "The Ca has 5 O at 2.11 to 2.54 Å and 1 C at 2.46 Å.", "r²SCAN": 1.78, "HSE06": 1.82, "PBEsol": 1.65}, {"member": "Ca_Al–Cl_O(0)", "note": "The Ca has 6 O at 2.02 to 2.85 Å and 1 Cl at 2.49 Å.", "r²SCAN": 0.73, "HSE06": 0.75, "PBEsol": 0.68}, {"member": "Ca_Al–Cu_i(0)", "note": "The Ca has 6 O at 2.06 to 2.40 Å.", "r²SCAN": 0.65, "HSE06": 0.67, "PBEsol": 0.6}, {"member": "Ca_Al–F_O(-2)", "note": "The Ca has 5 O at 2.11 to 2.42 Å and 1 F at 2.18 Å.", "r²SCAN": -0.7, "HSE06": -0.69, "PBEsol": -0.66}, {"member": "Ca_Al–F_O(0)", "note": "The Ca has 5 O at 2.06 to 2.28 Å and 1 F at 2.09 Å.", "r²SCAN": 0.99, "HSE06": 0.99, "PBEsol": 0.94}, {"member": "Ca_Al–Ga_Al(-1)", "note": "The Ca has 6 O at 2.08 to 2.29 Å.", "r²SCAN": 0.03, "HSE06": 0.03, "PBEsol": 0.02}, {"member": "Ca_Al–Ge_Al(0)", "note": "The Ca has 6 O at 2.07 to 2.33 Å.", "r²SCAN": 0.58, "HSE06": 0.59, "PBEsol": 0.55}, {"member": "Ca_Al–H_i(0)", "note": "The Ca has 6 O at 2.07 to 2.37 Å.", "r²SCAN": 0.69, "HSE06": 0.69, "PBEsol": 0.67}, {"member": "Ca_Al–Hf_Al(0)", "note": "The Ca has 6 O at 2.06 to 2.36 Å.", "r²SCAN": 0.61, "HSE06": 0.62, "PBEsol": 0.58}, {"member": "Ca_Al–La_Al(-1)", "note": "The Ca has 6 O at 2.05 to 2.35 Å.", "r²SCAN": 0.16, "HSE06": 0.17, "PBEsol": 0.14}, {"member": "Ca_Al–N_O(0)", "note": "The Ca has 5 O at 2.10 to 2.42 Å and 1 N at 2.21 Å.", "r²SCAN": 1.13, "HSE06": 1.15, "PBEsol": 1.03}, {"member": "Ca_Al–Si_Al(-2)", "note": "The Ca has 6 O at 2.06 to 2.34 Å.", "r²SCAN": -0.14, "HSE06": -0.1, "PBEsol": -0.18}, {"member": "Ca_Al–Si_Al(0)", "note": "The Ca has 6 O at 2.07 to 2.33 Å.", "r²SCAN": 0.55, "HSE06": 0.55, "PBEsol": 0.52}, {"member": "Ca_Al–Y_Al(-1)", "note": "The Ca has 6 O at 2.06 to 2.34 Å.", "r²SCAN": 0.08, "HSE06": 0.08, "PBEsol": 0.06}, {"member": "Ca_Al–Zr_Al(0)", "note": "The Ca has 6 O at 2.06 to 2.36 Å.", "r²SCAN": 0.6, "HSE06": 0.6, "PBEsol": 0.57}, {"member": "Ca_Al–v_Al(-2)", "note": "The Ca has 7 O at 2.12 to 2.89 Å.", "r²SCAN": 0.68, "HSE06": 0.71, "PBEsol": 0.61}, {"member": "Ca_Al–v_O(+1)", "note": "The Ca has 7 O at 2.10 to 2.87 Å.", "r²SCAN": 2.34, "HSE06": 2.41, "PBEsol": 2.18}, {"member": "Ca_Al–v_O(-1)", "note": "The Ca has 5 O at 2.10 to 2.43 Å.", "r²SCAN": -0.03, "HSE06": -0.01, "PBEsol": 0.0}], "agreement": {"margin": 0.1, "all methods": {"on_each_member's_sign": {"agree": 16, "disagree": 0, "too_close_to_tell": 4}, "on_each_pair's_order": {"agree": 158, "disagree": 0, "too_close_to_tell": 32}}, "HSE06 against r²SCAN": {"on_each_member's_sign": {"agree": 16, "disagree": 0, "too_close_to_tell": 4}, "on_each_pair's_order": {"agree": 161, "disagree": 0, "too_close_to_tell": 29}, "mean_difference": 0.0155, "mean_absolute_difference_as_percent_of_the_mean_size": 2.3, "mean_absolute_difference_in_changes_between_members_as_percent_of_their_mean_size": 2.6}, "PBEsol against r²SCAN": {"on_each_member's_sign": {"agree": 17, "disagree": 0, "too_close_to_tell": 3}, "on_each_pair's_order": {"agree": 160, "disagree": 0, "too_close_to_tell": 30}, "mean_difference": -0.0435, "mean_absolute_difference_as_percent_of_the_mean_size": 7.4, "mean_absolute_difference_in_changes_between_members_as_percent_of_their_mean_size": 6.8}}}]}